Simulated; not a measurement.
{"formula": "TlBaNbS4", "space_group": "Pnma", "property": "Bader charges", "method": {"name": "r²SCAN+rVV10, with Bader's analysis of the density", "program": "our DFT code", "known_error": "In our tests on over 100 crystals, our DFT code's and VASP's mean charges of an element differed by 0.01 e in the median, and by about 0.3 e at most, in perchlorates, where our DFT code's match a calculation with all the electrons."}, "notes": ["A Bader charge is not an oxidation state: in a salt it's usually smaller, and in an alloy it also counts how the atoms share the space.", "Our own script averages the atoms' charges, and gives any maximum of the density on a bond between two like atoms of a non-metal or metalloid to those atoms.", "The values leave out spin–orbit coupling.", "The remaining notes are on the crystal's structure and ground state.", "The gap in r²SCAN+rVV10 is typically 20 to 30% too narrow, by our tests."], "values": {"mean_charges_e": {"Tl": 0.67, "Ba": 1.53, "Nb": 1.91, "S": -1.03}, "mean_basin_volumes_Å3": {"Tl": 32.1, "Ba": 26.6, "Nb": 13.9, "S": 31.8}}, "structure": {"cell": {"a": 9.243, "b": 6.935, "c": 12.459}, "sites": [["Tl", "4c", 0.1362, 0.25, 0.0706], ["Ba", "4c", 0.4739, 0.25, 0.8244], ["Nb", "4c", 0.2325, 0.25, 0.4241], ["S", "4c", 0.301, 0.25, 0.5992], ["S", "4c", 0.4865, 0.25, 0.0886], ["S", "8d", 0.1728, 0.0142, 0.8455]], "relaxed_in": "r²SCAN+rVV10", "starting_structure": "a guess, made by putting other elements into another crystal's structure, and relaxing or resizing it with learned potentials"}, "ground_state": {"method": "r²SCAN+rVV10", "program": "our DFT code", "energy_above_hull_meV_per_atom": 0, "magnetic_order": "none"}, "run_times": {"this_property": ["Our DFT code, r²SCAN+rVV10 single point with Bader charges (28 atoms, 48 k-points): 44 s on 16 vCPUs (Intel Xeon)."]}}